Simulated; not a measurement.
{"film": "amorphous In–Ga–Zn oxide (In:Ga:Zn = 3:2:1)", "defect": "one added O", "method": "Plane-wave PAW DFT in our DFT code, at the one k-point (¼, ¼, ¼) and at the film's own fixed lattice. r²SCAN found the structures, with the middle of a smooth cutoff at 330 eV in the searches and then at 540 eV. HSE06, DD-PBE0 and HISS are single points at those structures, at 510 eV. DD-PBE0 has 1/ε∞ = 0.267 of exact exchange, by the film's calculated ε∞, and HISS is a double range-separated hybrid. An even number of electrons was relaxed without spin, and then tested for a lower magnetic state in r²SCAN, but in the hybrids only at a peroxide's saddles with a narrow gap. \"HSE06, relaxed\" is no single point, but has each structure converged again in HSE06. At each charge DFT relaxed starting structures about the site. Where a first round of those gave a form of the wanted sort, with an even number of electrons, a learned potential proposed more. The lowest form of that sort was taken, which needn't be the lowest in the cell. Where hops were searched, it then settled, step by step, into any lower minimum that it reaches with its charge kept, either over less than 0.2 eV or, if that minimum is no hop away, by a way no higher than its lowest hop. The film wasn't annealed about it. At −2 the added O is an oxide ion like the rest, and is taken to be the one that is left over when all O are matched to the perfect film's sites by the least movement. At 0 two O are bonded, as a peroxide. The first starts lay within about 3.5 Å of the chosen O, and were followed wherever they relaxed to. The charge −1, which has one hole within 4.2 Å of the added O, was searched from their forms. A single hole counts as trapped if two atoms have at least 0.45 of its spin in r²SCAN, by Hirshfeld's moments. r²SCAN tends to spread a hole, and to distort the film too little about it. It may find none where a hybrid would, and the hybrids' single points may bind one too weakly. That, or a missed form, would make the correlation energy U too low. So a hole was also relaxed in HSE06 directly, with the metals pushed back from one O near the defect, and the spin set there. It began from r²SCAN's lowest minimum, or from the form with no hole, and r²SCAN's starts may include its result. In \"HSE06, relaxed\", levels and comparisons between sites take the lower of the two forms, unless that hole went over 4.2 Å away. Where it's over 0.1 eV the lower, those comparisons leave out the other methods' values that involve this charge, as a film's means always do. They leave out those values in every method where HSE06's hole didn't stay at the defect, and r²SCAN's lies over 0.2 eV above one that spread or went elsewhere. A hop moves the defect by over 1.5 Å, or changes which anions are bonded to each other. It keeps its charge all the way, and in r²SCAN has a barrier back of at least 0.15 eV. Ways on which the charge leaves for a band weren't aimed at, and don't count. An oxide ion often moves by pushing on the next, so any O within 3 Å of it may make that move. But where the spare's own place moves no more than 1.5 Å, it's called a rearrangement, and isn't ranked among the ion's hops. A peroxide's paths were searched without spin, so a lower one on which its two holes part would be missed. A hop's barrier is r²SCAN's highest saddle over the start, with no zero-point energy or correction for images. Where it has several, those within 0.1 eV of that one were tested too, and some lower ones, as where its prefactor is large. So was every saddle at which a peroxide's bond is over 1.6 Å long, or shared with a third O, as the hybrids raise those. Its rate adds the waiting time over any of them that lengthens the wait by a quarter or more in some method. An untested one may still be the slowest. A rate is along that one way, and counts no time in any minimum but the start. A hop's end may fall further. A single hop may be undone, so these aren't the activation energies of diffusion. Rates are from harmonic transition-state theory with quantum modes and no thermal expansion, times Skodje and Truhlar's tunnelling factor for a parabolic barrier. A prefactor is one saddle's rate divided by exp(−barrier/kT), so it includes the zero-point energy, which the barrier leaves out. Every method's rate has r²SCAN's prefactor, in which any other mode within 15 cm⁻¹ of zero counts as 15. A hop is a site's lowest of its sort in r²SCAN, even where the defect would sooner ionise. A site has no value where none of that sort was converged, and may have none where its search suggests a lower one, so those that have one needn't be typical. Nor has it one in a method in which the hop is shallow, with a filled level at its start or a counted saddle over the conduction edge or within 0.3 eV of it. Of a site's hops that end with the same sort of bonds among anions, only the lowest counts, and none does where a lower way was left unjoined. Two sites that lead to one form and hop count once. Each quantity is over the sites that have it in all the methods shown, if there are at least four, and a method that lacks over a fifth of its sites isn't shown. Any groups are by the metals about the defect's anion at the start.", "film's_making": "The film is modelled by 8 cubic, periodic and stoichiometric cells of 174 atoms, with no surface and no hydrogen of their own. A learned potential cooled each from a melt, at 10 K/ps from 1,900 to 700 K, at no pressure. r²SCAN relaxed the cells to zero pressure, though a cube keeps a shear stress of about 1 GPa, and aged them: it put a vacancy (neutral, and +2) or a proton at each O, or a hydride beside each metal atom, relaxed, undid that and relaxed again, and kept any form that was over 0.04 eV lower with no O–O or metal–metal bond. A wider search can still find lower ones. A sputtered or ALD film isn't made so, and its structure may differ.", "known_errors": {"hops": "At 14 sites of seven such defects in two compositions, r²SCAN's search was repeated with about twice the starts and paths. Two, of F and Cl in an O's place, found lower starts and hadn't ended. Of the others' 14 lowest barriers, eight stayed within 0.05 eV, and six fell, by 3 to 23%, so a lower hop is often missed. Converged again in cells four times as large, in r²SCAN at the lower cutoff, 13 barriers moved by 0.06 eV (root mean square; 4% of their mean), and one of them by about 20%. Another, which moves 26 atoms, didn't converge there. At the same structures, 94 r²SCAN barriers, none of them O₂'s, differed in VASP by 0.05 eV (root mean square; 4% of their mean), and the oxide ion's by 9%. Against the RPA at the same structures, 131 barriers of F, Cl, N₂ and the oxide ion differed by 8% in r²SCAN, 4% in HSE06, 5% in DD-PBE0 and 14% in HISS (root mean squares, over their mean of 1.3 eV). But 31 of a peroxide were on average 5% under the RPA's in r²SCAN, and 28% over it in HSE06, 33% in DD-PBE0 and 55% in HISS. These defects' prefactors weren't tested, and nor was the harmonic approximation."}, "lab_check": {"hops": "We know of no measured barrier or rate that is surely this defect's, so these values are unchecked."}, "density_g/cm³": 6.15, "sites": "16 in 8 cells, each an O that was chosen at random, apart from its cell's others", "of_which_are_in_a_lower_form_of_their_cell,_to_which_the_defect_led,_and_needn't_be_typical": 1, "sites_at_which_a_hop_was_found,_by_charge": {"−2": 16, "0": 16}, "the barrier of the lowest hop found at charge −2 (the spare oxide ion moves on), in eV": {"sites": 12, "mean": {"r²SCAN": 0.79, "HSE06": 0.84, "DD-PBE0": 0.85, "HISS": 0.92, "HSE06, relaxed": 0.83}, "standard_deviation": {"r²SCAN": 0.35, "HSE06": 0.36, "DD-PBE0": 0.36, "HISS": 0.39, "HSE06, relaxed": 0.36}, "least": {"r²SCAN": 0.34, "HSE06": 0.37, "DD-PBE0": 0.37, "HISS": 0.38, "HSE06, relaxed": 0.37}, "most": {"r²SCAN": 1.5, "HSE06": 1.69, "DD-PBE0": 1.7, "HISS": 1.92, "HSE06, relaxed": 1.68}, "note": "At 4 of them, in some method and with electrons at the conduction edge, the defect may sooner change its charge."}, "log10 of the rate per second of the lowest hop found at charge −2 (the spare oxide ion moves on), at 100 °C": {"sites": 12, "mean": {"r²SCAN": 2.3, "HSE06": 1.6, "DD-PBE0": 1.5, "HISS": 0.5, "HSE06, relaxed": 1.7}, "standard_deviation": {"r²SCAN": 4.4, "HSE06": 4.5, "DD-PBE0": 4.5, "HISS": 4.8, "HSE06, relaxed": 4.4}}, "log10 of the rate per second of the lowest hop found at charge −2 (the spare oxide ion moves on), at 250 °C": {"sites": 12, "mean": {"r²SCAN": 5.3, "HSE06": 4.9, "DD-PBE0": 4.8, "HISS": 4.0, "HSE06, relaxed": 4.9}, "standard_deviation": {"r²SCAN": 3.1, "HSE06": 3.1, "DD-PBE0": 3.1, "HISS": 3.3, "HSE06, relaxed": 3.1}}, "log10 of the rate per second of the lowest hop found at charge −2 (the spare oxide ion moves on), at 400 °C": {"sites": 12, "mean": {"r²SCAN": 7.0, "HSE06": 6.6, "DD-PBE0": 6.6, "HISS": 6.0, "HSE06, relaxed": 6.7}, "standard_deviation": {"r²SCAN": 2.3, "HSE06": 2.4, "DD-PBE0": 2.4, "HISS": 2.5, "HSE06, relaxed": 2.3}}, "the barrier of the lowest hop found at charge 0 (the O–O bond passes to another pair of O), in eV": {"sites": 16, "mean": {"r²SCAN": 1.06, "HSE06": 1.45, "DD-PBE0": 1.5, "HISS": 1.78, "HSE06, relaxed": 1.46}, "standard_deviation": {"r²SCAN": 0.25, "HSE06": 0.29, "DD-PBE0": 0.3, "HISS": 0.36, "HSE06, relaxed": 0.29}, "least": {"r²SCAN": 0.51, "HSE06": 0.77, "DD-PBE0": 0.79, "HISS": 0.88, "HSE06, relaxed": 0.8}, "most": {"r²SCAN": 1.39, "HSE06": 1.83, "DD-PBE0": 1.88, "HISS": 2.25, "HSE06, relaxed": 1.85}, "note": "At 16 of them, in some method and with electrons at the conduction edge, the defect may sooner change its charge."}, "log10 of the rate per second of the lowest hop found at charge 0 (the O–O bond passes to another pair of O), at 100 °C": {"sites": 16, "mean": {"r²SCAN": -0.8, "HSE06": -6.2, "DD-PBE0": -6.8, "HISS": -10.6, "HSE06, relaxed": -6.2}, "standard_deviation": {"r²SCAN": 3.2, "HSE06": 3.7, "DD-PBE0": 3.8, "HISS": 4.6, "HSE06, relaxed": 3.7}}, "log10 of the rate per second of the lowest hop found at charge 0 (the O–O bond passes to another pair of O), at 250 °C": {"sites": 16, "mean": {"r²SCAN": 3.2, "HSE06": -0.6, "DD-PBE0": -1.1, "HISS": -3.8, "HSE06, relaxed": -0.7}, "standard_deviation": {"r²SCAN": 2.3, "HSE06": 2.6, "DD-PBE0": 2.7, "HISS": 3.3, "HSE06, relaxed": 2.6}}, "log10 of the rate per second of the lowest hop found at charge 0 (the O–O bond passes to another pair of O), at 400 °C": {"sites": 16, "mean": {"r²SCAN": 5.4, "HSE06": 2.4, "DD-PBE0": 2.1, "HISS": 0.0, "HSE06, relaxed": 2.4}, "standard_deviation": {"r²SCAN": 1.8, "HSE06": 2.0, "DD-PBE0": 2.1, "HISS": 2.5, "HSE06, relaxed": 2.0}}}